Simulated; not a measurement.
{"material": "R-3m B₆As(0001) on P6₃/mmc GaS(0001)", "family": "junctions of semiconductors and insulators", "design": {"substrate": "GaS", "film": "B6As", "fit": 1}, "method": "One abrupt interface between two stoichiometric slabs in vacuum, at 0 K, with the film strained to the substrate. Indices are on the axes of each space group's standard setting. Each crystal was relaxed beforehand in r²SCAN+rVV10 in VASP. The learned potential PET-MAD ranked its faces and endings, and with D3 chose the arrangement, and but for magnetic metals and some other magnets set the film's thinning and inner displacements and each slab's far face, which DFT holds as they are. r²SCAN+rVV10 in our DFT code (PAW, 480 eV, dipole correction) relaxed up to 6 Å on each side of the interface, and the same atoms of each slab alone, for up to three pairs of endings. The values are those of the pair with the highest work of separation less the cost of its two cuts, which is the potential's less what the bare slabs gain in DFT. Band edges are those of the unstrained bulk crystals in HSE06, plus any spin–orbit shift from r²SCAN in VASP, lined up by the atoms' potentials in each slab's middle, and followed to the interface along any field there.", "check_against_measurements": {"summary": "The valence offsets were compared with published measurements on 103 pairs, whatever face was measured, and the conduction offsets on 40, many of them derived from measured gaps. They were 0.91 and 0.93 eV off (root mean square). Half of the valence offsets were within 0.38 eV, but 19 missed by over 1 eV, and the worst by 3.9 eV. Sorted afterwards, those with a face that is said to be made neutral by a partly filled plane, or with a warning of a field, did no better than predicting no change, and those with a gap of over 6 eV were about 1.2 eV off. The work and the dipole are unchecked. About a fifth of the library was added after this comparison: most of its magnets, ordered alloys and semimetals, every crystal of over 24 atoms, and those with Pr, Nd or a noble gas.", "properties": {"valence offset": {"bar": "missed, with a mean error in a change of 0.92 eV, against a bar of 0.35 and 1.76 for predicting no change", "least_change_taken_as_resolved": "0.95 eV"}, "conduction offset": {"bar": "missed, with a mean error in a change of 0.70 eV, against a bar of 0.35 and 1.42 for predicting no change", "least_change_taken_as_resolved": "0.95 eV"}}}, "warnings": ["Nothing tests how far the two crystals would react in time, or whether this interface could be grown. Other faces, endings or oxygen contents can give very different values."], "caution": "Some of these results are doubtful; see the notes after them.", "substrate": {"formula": "GaS", "space_group": "P6_3/mmc", "lattice_lengths_A": [3.578, 3.578, 15.471], "face": "(0001)", "cells_in_the_ending": 1, "outer_planes_before_relaxing": "S, Ga at 1.1 Å", "on_the_relaxed_bare_face": "each element's outermost atom lies at a depth of 0.0 Å for S and 1.1 Å for Ga", "hse06_gap_eV": 2.28, "r2scan_rvv10_gap_without_spin_orbit_coupling_eV": 1.82, "spin_orbit_coupling_included": true, "bare_ionisation_energy_eV": 6.06, "bare_electron_affinity_eV": 3.79}, "film": {"formula": "B6As", "space_group": "R-3m", "lattice_lengths_A": [6.13, 6.13, 11.879], "face": "(0001)", "cells_in_the_ending": 1, "outer_planes_before_relaxing": "B₃, As at 0.6 Å, B₃ at 1.1 Å, B₃ at 1.7 Å", "on_the_relaxed_bare_face": "each element's outermost atom lies at a depth of 0.0 Å for B and 0.1 Å for As", "note": "The lattice lengths are the unstrained crystal's, and the bare levels the strained film's.", "hse06_gap_eV": 3.39, "r2scan_rvv10_gap_without_spin_orbit_coupling_eV": 2.84, "spin_orbit_coupling_included": true, "bare_ionisation_energy_eV": 7.05, "bare_electron_affinity_eV": 3.65}, "fit": "1 cell of B₆As(0001) on 3 of GaS(0001), with [2-1-10] along [1-100], in 33.3 Å² and 106 atoms; the film is strained by +1.1% and +1.1% in the plane and −0.4% along its normal", "values": {"valence_offset_eV": -1.83, "conduction_offset_eV": -0.71, "work_of_separation_J_per_m2": 1.05, "shortest_distance_across_A": 1.83, "interface_dipole_eV": -0.84, "alignment": "staggered (type II), with the lower conduction edge in B₆As and the higher valence edge in GaS"}, "standard_errors": {}, "definitions": {"valence_offset_eV": "The film's valence edge less the substrate's.", "conduction_offset_eV": "The film's conduction edge less the substrate's.", "work_of_separation_J_per_m2": "The energy to part the interface into two relaxed slabs, with the film still strained.", "shortest_distance_across_A": "The shortest distance between an atom of the substrate and one of the film.", "interface_dipole_eV": "How far joining raises the film's levels against the substrate's, from where a common vacuum level puts them."}, "search": ["the learned potential PET-MAD, with D3's dispersion, relaxed 32 placings, and has a work of separation of 1.44 J/m² for this one", "GaS ends, before relaxing and in one cell of its face, in S, Ga at 1.1 Å", "B₆As ends, before relaxing and in one cell of its face, in B₃, As at 0.6 Å, B₃ at 1.1 Å, B₃ at 1.7 Å"], "other_endings": [], "bonding": "shortest distance across 1.83 Å (B–S, the film's atom first); contacts within 1.17 times their covalent radii and 0.7 Å of both atoms' shortest: B–S 9.0 per nm² at 1.83–1.89 Å, As–Ga 3.0 per nm² at 2.67 Å", "structure": {"cell_A": [[0.0, 6.198, 0.0], [-5.368, -3.099, 0.0], [0.0, 0.0, 53.76]], "symbols": "S Ga Ga S S Ga Ga S S Ga Ga S S Ga Ga S S Ga Ga S S Ga Ga S S Ga Ga S S Ga Ga S S Ga Ga S B B B As B B B B B B As B B B B B B As B B B B B B As B B B B B B As B B B B B B As B B B B B B As B B B B B B As B B B B B B As B B B B B B As B B B", "substrate_atoms": 36, "positions_from_the_learned_potential_A": [[-3.58, 2.07, 6.85], [-1.79, 1.04, 7.93], [-1.79, 1.03, 10.37], [-3.58, 2.07, 11.45], [-1.79, 1.03, 14.6], [-3.58, 2.07, 15.67], [-3.58, 2.07, 18.11], [-1.79, 1.03, 19.18], [-3.58, 2.07, 22.34], [-1.82, 1.06, 23.69], [-2.5, 1.9, 26.52], [-4.79, 1.59, 27.35], [-5.37, -1.03, 6.85], [-3.58, -2.06, 7.93], [-3.58, 4.13, 10.37], [-5.37, -1.03, 11.45], [-3.58, -2.07, 14.6], [-5.37, -1.03, 15.67], [-5.37, -1.03, 18.11], [-3.58, -2.07, 19.18], [-5.37, -1.03, 22.34], [-3.57, -2.04, 23.29], [-3.1, 4.27, 25.63], [-5.06, -1.75, 26.81], [-1.79, -1.03, 6.85], [-0.0, 4.13, 7.93], [-5.37, 1.03, 10.37], [-1.79, 5.16, 11.45], [-5.37, 1.03, 14.6], [-1.79, 5.16, 15.67], [-1.79, 5.16, 18.11], [-5.37, 1.03, 19.18], [-1.79, 5.16, 22.34], [-0.01, 4.11, 23.34], [-0.27, 3.38, 25.71], [-2.1, -0.36, 26.99], [-1.71, 3.35, 46.91], [-3.1, 2.54, 46.91], [-1.71, 1.74, 46.91], [-3.97, -0.56, 46.85], [-3.04, 1.05, 46.02], [-0.46, 2.54, 46.02], [-3.03, 4.03, 46.02], [-1.35, 3.97, 45.36], [-3.83, 2.54, 45.37], [-1.35, 1.11, 45.37], [-0.39, 5.64, 44.89], [-2.73, 1.57, 44.31], [-1.06, 2.54, 44.31], [-2.73, 3.5, 44.31], [-3.41, 0.41, 43.17], [-5.08, -0.56, 43.17], [-3.4, -1.52, 43.17], [-0.39, 5.64, 42.5], [-4.76, -1.96, 42.1], [-2.36, -0.55, 42.1], [-4.78, 0.83, 42.1], [-3.17, 0.84, 41.43], [-0.2, 2.53, 41.43], [-3.15, 4.25, 41.43], [-2.17, 2.54, 40.99], [-4.51, -1.52, 40.36], [-2.86, -0.55, 40.36], [-4.52, 0.4, 40.36], [-5.2, -2.7, 39.23], [-1.49, -0.56, 39.23], [-5.2, 1.58, 39.23], [-2.18, 2.54, 38.6], [-1.18, 4.24, 38.16], [-4.15, 2.55, 38.15], [-1.2, 0.83, 38.16], [-4.96, -2.26, 37.49], [-1.99, -0.57, 37.49], [-4.94, 1.15, 37.49], [-3.96, -0.56, 37.05], [-0.94, 4.68, 36.42], [-4.65, 2.55, 36.41], [-0.94, 0.4, 36.41], [-1.63, 3.5, 35.28], [-3.28, 2.54, 35.28], [-1.62, 1.58, 35.28], [-3.96, -0.56, 34.65], [-2.97, 1.14, 34.21], [-0.57, 2.55, 34.21], [-2.99, 3.93, 34.21], [-1.38, 3.94, 33.54], [-3.78, 2.53, 33.54], [-1.36, 1.15, 33.54], [-0.39, 5.64, 33.13], [-2.72, 1.56, 32.49], [-1.07, 2.54, 32.48], [-2.73, 3.48, 32.46], [-3.4, 0.38, 31.38], [-5.07, -0.56, 31.35], [-3.42, -1.54, 31.31], [-0.39, 5.66, 30.74], [-4.8, -1.94, 30.22], [-2.34, -0.57, 30.28], [-4.75, 0.87, 30.36], [-3.11, 0.9, 29.72], [-0.26, 2.61, 29.65], [-3.17, 4.23, 29.56], [-2.17, 2.55, 29.02], [-4.51, -1.3, 28.55], [-2.96, -0.5, 28.62], [-4.45, 0.43, 28.71]], "relaxed_positions_A": [[-3.58, 2.07, 6.85], [-1.79, 1.04, 7.93], [-1.79, 1.03, 10.37], [-3.58, 2.07, 11.45], [-1.79, 1.03, 14.6], [-3.58, 2.07, 15.67], [-3.58, 2.07, 18.11], [-1.79, 1.03, 19.18], [-3.58, 2.07, 22.34], [-1.82, 1.05, 23.7], [-2.46, 1.91, 26.47], [-4.75, 1.6, 27.38], [-5.37, -1.03, 6.85], [-3.58, -2.06, 7.93], [-3.58, 4.13, 10.37], [-5.37, -1.03, 11.45], [-3.58, -2.07, 14.6], [-5.37, -1.03, 15.67], [-5.37, -1.03, 18.11], [-3.58, -2.07, 19.18], [-5.37, -1.03, 22.34], [-3.58, -2.03, 23.3], [-3.07, 4.27, 25.64], [-5.05, -1.73, 26.84], [-1.79, -1.03, 6.85], [-0.0, 4.13, 7.93], [-5.37, 1.03, 10.37], [-1.79, 5.16, 11.45], [-5.37, 1.03, 14.6], [-1.79, 5.16, 15.67], [-1.79, 5.16, 18.11], [-5.37, 1.03, 19.18], [-1.79, 5.16, 22.34], [-0.02, 4.11, 23.29], [-0.2, 3.4, 25.69], [-2.09, -0.35, 27.03], [-1.69, 3.34, 46.97], [-3.09, 2.54, 46.98], [-1.7, 1.73, 46.98], [-3.95, -0.56, 46.92], [-3.02, 1.05, 46.09], [-0.44, 2.54, 46.09], [-3.02, 4.03, 46.09], [-1.33, 3.96, 45.43], [-3.81, 2.54, 45.43], [-1.34, 1.1, 45.44], [-0.37, 5.64, 44.96], [-2.72, 1.57, 44.38], [-1.05, 2.53, 44.38], [-2.72, 3.5, 44.37], [-3.4, 0.4, 43.24], [-5.06, -0.57, 43.23], [-3.39, -1.52, 43.23], [-0.37, 5.63, 42.57], [-4.74, -1.96, 42.17], [-2.34, -0.55, 42.17], [-4.77, 0.82, 42.17], [-3.16, 0.84, 41.5], [-0.19, 2.52, 41.5], [-3.13, 4.25, 41.5], [-2.16, 2.54, 41.06], [-4.5, -1.52, 40.43], [-2.84, -0.56, 40.43], [-4.51, 0.39, 40.43], [-5.19, -2.7, 39.29], [-1.48, -0.57, 39.3], [-5.18, 1.58, 39.29], [-2.16, 2.54, 38.66], [-1.16, 4.24, 38.22], [-4.13, 2.55, 38.22], [-1.19, 0.82, 38.22], [-4.95, -2.26, 37.56], [-1.98, -0.58, 37.55], [-4.92, 1.15, 37.55], [-3.95, -0.56, 37.11], [-0.92, 4.67, 36.48], [-4.63, 2.54, 36.48], [-0.93, 0.39, 36.48], [-1.61, 3.5, 35.35], [-3.27, 2.53, 35.35], [-1.6, 1.58, 35.35], [-3.95, -0.56, 34.72], [-2.95, 1.14, 34.28], [-0.55, 2.55, 34.28], [-2.98, 3.92, 34.28], [-1.37, 3.94, 33.61], [-3.77, 2.52, 33.61], [-1.35, 1.15, 33.61], [-0.37, 5.64, 33.17], [-2.7, 1.56, 32.55], [-1.05, 2.54, 32.54], [-2.72, 3.48, 32.52], [-3.38, 0.38, 31.43], [-5.06, -0.56, 31.4], [-3.4, -1.55, 31.36], [-0.37, 5.66, 30.77], [-4.78, -1.94, 30.27], [-2.33, -0.57, 30.33], [-4.74, 0.87, 30.4], [-3.09, 0.9, 29.76], [-0.24, 2.61, 29.69], [-3.15, 4.22, 29.6], [-2.15, 2.54, 29.05], [-4.5, -1.31, 28.59], [-2.94, -0.5, 28.66], [-4.43, 0.43, 28.74]], "largest_force_eV_per_A": 0.019}, "notes_on_the_results": {"warnings": ["The joined cell has rearranged, moving an atom of S in GaS by 1.3 Å, and another search could end elsewhere."]}, "run_times": ["structure search with the learned potential PET-MAD and D3 (106 atoms): 216 s on 16 vCPUs (AMD EPYC).", "r²SCAN+rVV10 potentials and edges of a bulk crystal in our DFT code, 2 runs (8 to 14 atoms): 5 to 6 s each on 16 vCPUs (AMD EPYC).", "HSE06 band edges of a bulk crystal in our DFT code, 2 runs (8 to 14 atoms): 5 to 7 s each on 16 vCPUs (AMD EPYC).", "r²SCAN+rVV10 relaxation of a slab in our DFT code, 3 runs (36 to 106 atoms): 21 to 308 s each on 16 vCPUs (AMD EPYC).", "r²SCAN+rVV10 single point of a slab in our DFT code, 3 runs (36 to 106 atoms): 9 to 149 s each on 16 vCPUs (AMD EPYC, Intel Xeon)."]}